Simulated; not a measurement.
{"series": "Diffusion of Ta along the Σ11 (332)[1-10] symmetric tilt boundary of metals", "what_changes": "the host", "about": "These values are gathered from the members' own records, and the series may have further members that aren't given here. A pair of members is compared in the methods that have both. The methods disagree on it if two put it in opposite orders, each by more than any stated margin, and it's otherwise too close to tell if one is within that margin. Signs are counted likewise. A percentage is null where the mean size is within the margin. Agreement between methods doesn't show that they're right.", "quantities": [{"quantity": "activation energy in the easiest direction, in eV", "methods_and_checks": ["r²SCAN forms and saddles in the DFT code, from a learned potential's search, with the other methods as single points on those structures, scaled to their own lattices. They're at 0 K, with one defect in a small periodic cell. Each activation energy counts from the lowest state in its own cell, so a boundary that binds the mover can have a higher one than the crystal and still carry more. H, B, C, N and O were made to travel only as interstitials. This sort missed its lab check, of activation energies in metals. Differences between guests in one metal were off by 0.41 eV, or 148% of their measured size. Differences between metals' self-diffusion were off by 0.50 eV, or 54% of their measured size. Most guests' measurements are of the triple product, which includes segregation, and were compared with the route's top over the guest in the perfect crystal. The median of three of our higher-energy boundaries stood for a polycrystal. Each was taken in its easiest direction, though a real polycrystal needs the harder ones too."], "members": [{"member": "Cu (fcc)", "r²SCAN": 1.41, "PBEsol": 1.5, "RPBE": 1.26}, {"member": "Mo (bcc)", "r²SCAN": 3.53, "PBEsol": 3.47, "RPBE": 3.3}], "agreement": {"margin": 0.05, "all methods": {"on_each_member's_sign": {"agree": 2, "disagree": 0}, "on_each_pair's_order": {"agree": 1, "disagree": 0}}, "PBEsol against r²SCAN": {"on_each_member's_sign": {"agree": 2, "disagree": 0}, "on_each_pair's_order": {"agree": 1, "disagree": 0}, "mean_difference": 0.015, "mean_absolute_difference_as_percent_of_the_mean_size": 3.0, "mean_absolute_difference_in_changes_between_members_as_percent_of_their_mean_size": 7.1}, "RPBE against r²SCAN": {"on_each_member's_sign": {"agree": 2, "disagree": 0}, "on_each_pair's_order": {"agree": 1, "disagree": 0}, "mean_difference": -0.19, "mean_absolute_difference_as_percent_of_the_mean_size": 7.7, "mean_absolute_difference_in_changes_between_members_as_percent_of_their_mean_size": 3.8}}}, {"quantity": "segregation energy of the lowest state, in eV (negative where it's bound)", "methods_and_checks": ["r²SCAN forms and saddles in the DFT code, from a learned potential's search, with the other methods as single points on those structures, scaled to their own lattices. They're at 0 K, with one defect in a small periodic cell. Each activation energy counts from the lowest state in its own cell, so a boundary that binds the mover can have a higher one than the crystal and still carry more. H, B, C, N and O were made to travel only as interstitials. This sort missed its lab check, of activation energies in metals. Differences between guests in one metal were off by 0.41 eV, or 148% of their measured size. Differences between metals' self-diffusion were off by 0.50 eV, or 54% of their measured size. Most guests' measurements are of the triple product, which includes segregation, and were compared with the route's top over the guest in the perfect crystal. The median of three of our higher-energy boundaries stood for a polycrystal. Each was taken in its easiest direction, though a real polycrystal needs the harder ones too."], "members": [{"member": "Cu (fcc)", "r²SCAN": -0.42, "PBEsol": -0.45, "RPBE": -0.29}, {"member": "Mo (bcc)", "r²SCAN": -0.11, "PBEsol": -0.12, "RPBE": -0.11}], "agreement": {"margin": 0.05, "all methods": {"on_each_member's_sign": {"agree": 2, "disagree": 0}, "on_each_pair's_order": {"agree": 1, "disagree": 0}}, "PBEsol against r²SCAN": {"on_each_member's_sign": {"agree": 2, "disagree": 0}, "on_each_pair's_order": {"agree": 1, "disagree": 0}, "mean_difference": -0.02, "mean_absolute_difference_as_percent_of_the_mean_size": 7.5, "mean_absolute_difference_in_changes_between_members_as_percent_of_their_mean_size": 6.5}, "RPBE against r²SCAN": {"on_each_member's_sign": {"agree": 2, "disagree": 0}, "on_each_pair's_order": {"agree": 1, "disagree": 0}, "mean_difference": 0.065, "mean_absolute_difference_as_percent_of_the_mean_size": 24.5, "mean_absolute_difference_in_changes_between_members_as_percent_of_their_mean_size": 41.9}}}, {"quantity": "activation energy in the easiest direction less the perfect crystal's, in eV", "methods_and_checks": ["r²SCAN forms and saddles in the DFT code, from a learned potential's search, with the other methods as single points on those structures, scaled to their own lattices. They're at 0 K, with one defect in a small periodic cell. Each activation energy counts from the lowest state in its own cell, so a boundary that binds the mover can have a higher one than the crystal and still carry more. H, B, C, N and O were made to travel only as interstitials. This sort missed its lab check, of activation energies in metals. Differences between guests in one metal were off by 0.41 eV, or 148% of their measured size. Differences between metals' self-diffusion were off by 0.50 eV, or 54% of their measured size. Most guests' measurements are of the triple product, which includes segregation, and were compared with the route's top over the guest in the perfect crystal. The median of three of our higher-energy boundaries stood for a polycrystal. Each was taken in its easiest direction, though a real polycrystal needs the harder ones too."], "members": [{"member": "Cu (fcc)", "r²SCAN": -0.48, "PBEsol": -0.47, "RPBE": -0.5}, {"member": "Mo (bcc)", "r²SCAN": -0.96, "PBEsol": -0.82, "RPBE": -0.72}], "agreement": {"margin": 0.05, "all methods": {"on_each_member's_sign": {"agree": 2, "disagree": 0}, "on_each_pair's_order": {"agree": 1, "disagree": 0}}, "PBEsol against r²SCAN": {"on_each_member's_sign": {"agree": 2, "disagree": 0}, "on_each_pair's_order": {"agree": 1, "disagree": 0}, "mean_difference": 0.075, "mean_absolute_difference_as_percent_of_the_mean_size": 10.4, "mean_absolute_difference_in_changes_between_members_as_percent_of_their_mean_size": 27.1}, "RPBE against r²SCAN": {"on_each_member's_sign": {"agree": 2, "disagree": 0}, "on_each_pair's_order": {"agree": 1, "disagree": 0}, "mean_difference": 0.11, "mean_absolute_difference_as_percent_of_the_mean_size": 18.1, "mean_absolute_difference_in_changes_between_members_as_percent_of_their_mean_size": 54.2}}}, {"quantity": "activation energy of that mover's dilute flux in the easiest direction less the perfect crystal's, in eV (with the segregation energy counted)", "methods_and_checks": ["r²SCAN forms and saddles in the DFT code, from a learned potential's search, with the other methods as single points on those structures, scaled to their own lattices. They're at 0 K, with one defect in a small periodic cell. Each activation energy counts from the lowest state in its own cell, so a boundary that binds the mover can have a higher one than the crystal and still carry more. H, B, C, N and O were made to travel only as interstitials. This sort missed its lab check, of activation energies in metals. Differences between guests in one metal were off by 0.41 eV, or 148% of their measured size. Differences between metals' self-diffusion were off by 0.50 eV, or 54% of their measured size. Most guests' measurements are of the triple product, which includes segregation, and were compared with the route's top over the guest in the perfect crystal. The median of three of our higher-energy boundaries stood for a polycrystal. Each was taken in its easiest direction, though a real polycrystal needs the harder ones too."], "members": [{"member": "Cu (fcc)", "r²SCAN": -0.9, "PBEsol": -0.92, "RPBE": -0.8}, {"member": "Mo (bcc)", "r²SCAN": -1.07, "PBEsol": -0.94, "RPBE": -0.82}], "agreement": {"margin": 0.05, "all methods": {"on_each_member's_sign": {"agree": 2, "disagree": 0}, "on_each_pair's_order": {"agree": 0, "disagree": 0, "too_close_to_tell": 1}}, "PBEsol against r²SCAN": {"on_each_member's_sign": {"agree": 2, "disagree": 0}, "on_each_pair's_order": {"agree": 0, "disagree": 0, "too_close_to_tell": 1}, "mean_difference": 0.055, "mean_absolute_difference_as_percent_of_the_mean_size": 7.6, "mean_absolute_difference_in_changes_between_members_as_percent_of_their_mean_size": 88.2}, "RPBE against r²SCAN": {"on_each_member's_sign": {"agree": 2, "disagree": 0}, "on_each_pair's_order": {"agree": 0, "disagree": 0, "too_close_to_tell": 1}, "mean_difference": 0.175, "mean_absolute_difference_as_percent_of_the_mean_size": 17.8, "mean_absolute_difference_in_changes_between_members_as_percent_of_their_mean_size": 88.2}}}]}